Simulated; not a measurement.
{"material": "amorphous Si₅₉La₄₁ oxynitride with 23% N", "family": "silicate, aluminate and oxynitride glasses", "design": {"Al": 0, "Mg": 0, "Sr": 0, "La": 41, "Y": 0, "Sc": 0, "Ta": 0, "Ti": 0, "nitrogen": 23}, "nominal_atomic_percent": {"Si": 22.61, "La": 15.71, "O": 47.5, "N": 14.19}, "method": "One small cell of this glass, which a learned potential quenched from the melt. r²SCAN in the DFT code relaxed the atoms without spin, in a cell whose volume the potential had set, and HSE06 was run on the result. A gap lies between a cell's highest filled and lowest empty levels at Γ, so tail and defect states count. The formation energy is from the elements' crystals and O₂ and N₂ molecules, with no correction. The quench is many orders of magnitude faster than any real melt's, and the glass has no hydrogen or pores, so a deposited film may be denser or lighter. This composition may crystallise, unmix or lose nitrogen when it is really melted.", "check_against_measurements": "None of these values has been checked against measurements.", "atoms_in_the_cell": {"La": 12, "N": 12, "O": 38, "Si": 19}, "shows_crystalline_order": false, "formation_energy_ev_per_atom": -2.749, "r2scan_gap_ev": 3.046, "hse06_gap_ev": 4.086, "relaxation": {"converged": true, "steps": 9, "energy_change_ev": -0.17, "largest_force_left_ev_per_angstrom": 0.031}, "structure_from_the_learned_potential": {"cubic_cell_side_angstrom": 10.488, "positions_angstrom": {"La": [[8.47, 7.273, 8.239], [4.326, 8.793, 7.738], [8.173, 7.874, 1.743], [2.135, 0.841, 0.418], [5.278, 5.719, 10.086], [7.673, 0.689, 6.933], [10.27, 3.701, 7.624], [4.448, 6.464, 3.647], [1.579, 6.352, 9.71], [2.372, 9.56, 4.483], [0.673, 6.061, 4.363], [5.811, 0.019, 3.027]], "N": [[10.007, 1.069, 0.627], [1.374, 2.845, 1.377], [6.505, 2.601, 7.871], [8.526, 5.143, 3.771], [5.691, 8.127, 2.083], [9.605, 2.454, 3.265], [6.657, 3.085, 3.029], [9.08, 3.858, 1.352], [4.824, 8.735, 5.099], [9.408, 9.104, 6.513], [6.095, 3.301, 0.16], [9.105, 5.591, 6.492]], "O": [[8.427, 3.505, 9.345], [0.466, 7.978, 8.393], [8.7, 9.109, 10.197], [6.649, 8.78, 7.091], [10.021, 5.32, 9.544], [4.011, 2.988, 1.898], [1.533, 10.066, 6.924], [1.312, 1.917, 8.346], [3.25, 0.159, 8.73], [3.595, 6.613, 8.155], [4.396, 4.277, 7.337], [6.383, 1.492, 5.15], [6.572, 5.459, 8.056], [9.656, 8.017, 3.805], [6.856, 6.815, 5.206], [3.628, 0.895, 3.84], [3.141, 5.869, 5.552], [3.232, 1.419, 6.399], [1.239, 7.879, 5.805], [3.142, 7.946, 0.762], [1.771, 4.881, 7.598], [5.264, 8.215, 9.821], [7.572, 9.385, 4.673], [6.578, 4.223, 5.635], [9.55, 2.022, 5.978], [1.684, 9.725, 2.099], [4.412, 10.265, 1.029], [2.301, 7.554, 3.253], [2.38, 4.914, 2.976], [7.803, 6.03, 0.089], [4.341, 3.181, 4.732], [0.593, 7.352, 1.19], [3.005, 4.857, 0.353], [5.419, 5.177, 1.929], [7.606, 1.009, 9.687], [7.764, 10.309, 1.714], [1.482, 2.135, 4.7], [10.224, 0.035, 4.389]], "Si": [[8.781, 4.714, 10.433], [10.205, 2.479, 1.561], [2.289, 0.886, 7.638], [6.029, 4.116, 7.328], [3.157, 2.037, 4.873], [9.272, 9.196, 4.828], [3.222, 5.396, 7.074], [4.72, 8.682, 0.818], [5.566, 3.559, 1.715], [6.419, 8.393, 5.493], [1.833, 8.152, 1.799], [10.329, 1.698, 4.58], [7.955, 5.519, 5.29], [7.027, 2.575, 9.491], [8.409, 3.696, 2.936], [5.984, 2.945, 4.613], [0.5, 8.734, 6.979], [2.618, 3.949, 1.691], [8.6, 0.167, 0.32]]}}, "structure_relaxed_by_dft": {"cubic_cell_side_angstrom": 10.488, "positions_angstrom": {"La": [[8.497, 7.264, 8.232], [4.273, 8.761, 7.732], [8.185, 7.899, 1.727], [2.115, 0.871, 0.414], [5.267, 5.742, 10.124], [7.664, 0.699, 6.954], [10.245, 3.675, 7.665], [4.501, 6.431, 3.68], [1.575, 6.309, 9.737], [2.323, 9.556, 4.441], [0.695, 6.037, 4.304], [5.792, 0.013, 2.979]], "N": [[10.001, 1.121, 0.639], [1.37, 2.899, 1.367], [6.537, 2.624, 7.88], [8.504, 5.186, 3.766], [5.697, 8.112, 2.023], [9.625, 2.512, 3.278], [6.65, 3.1, 3.055], [9.082, 3.898, 1.367], [4.82, 8.73, 5.091], [9.423, 9.098, 6.513], [6.099, 3.286, 0.179], [9.14, 5.617, 6.481]], "O": [[8.422, 3.522, 9.372], [0.492, 7.96, 8.372], [8.763, 9.147, 10.189], [6.654, 8.808, 7.092], [9.982, 5.358, 9.53], [4.012, 2.953, 1.908], [1.57, 10.015, 6.889], [1.249, 1.841, 8.323], [3.23, 0.143, 8.728], [3.559, 6.575, 8.189], [4.385, 4.249, 7.378], [6.383, 1.494, 5.173], [6.558, 5.478, 8.048], [9.665, 8.038, 3.798], [6.873, 6.848, 5.225], [3.609, 0.876, 3.831], [3.174, 5.833, 5.572], [3.22, 1.408, 6.405], [1.24, 7.834, 5.776], [3.135, 7.942, 0.692], [1.752, 4.841, 7.592], [5.271, 8.253, 9.779], [7.574, 9.386, 4.66], [6.536, 4.225, 5.651], [9.545, 2.033, 5.997], [1.655, 9.689, 2.067], [4.382, 10.269, 1.021], [2.404, 7.569, 3.238], [2.418, 4.902, 2.991], [7.783, 6.048, 0.09], [4.318, 3.163, 4.739], [0.636, 7.243, 1.276], [3.046, 4.858, 0.366], [5.391, 5.157, 1.923], [7.636, 1.016, 9.669], [7.766, 10.334, 1.702], [1.471, 2.13, 4.712], [10.199, 0.061, 4.383]], "Si": [[8.761, 4.739, 10.439], [10.214, 2.523, 1.57], [2.272, 0.855, 7.631], [6.017, 4.129, 7.336], [3.146, 2.005, 4.876], [9.271, 9.208, 4.829], [3.205, 5.365, 7.095], [4.712, 8.699, 0.779], [5.559, 3.543, 1.73], [6.412, 8.428, 5.497], [1.87, 8.122, 1.785], [10.308, 1.718, 4.593], [7.978, 5.563, 5.293], [7.037, 2.574, 9.508], [8.398, 3.731, 2.945], [5.965, 2.945, 4.636], [0.519, 8.696, 6.951], [2.649, 3.951, 1.696], [8.627, 0.188, 0.326]]}}, "run_times": ["a learned potential's quench at 7 K/ps in LAMMPS, 4 melts to a run, 4 runs (399 to 402 atoms): 4,103 to 4,413 s each on 4 vCPUs (AMD EPYC).", "a learned potential's quench of 6 small cells in LAMMPS (81 atoms): 210 s on 4 vCPUs (AMD EPYC).", "r²SCAN relaxation, 6 runs (78 to 81 atoms): 58 to 83 s each on 16 vCPUs (Intel Xeon).", "r²SCAN single point, 6 runs (78 to 81 atoms): 7 to 13 s each on 16 vCPUs (Intel Xeon).", "HSE06 single point, 6 runs (78 to 81 atoms): 17 to 31 s each on 16 vCPUs (Intel Xeon)."]}